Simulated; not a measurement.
{"formula": "AgAl(SeO3)2", "space_group": "Pna2_1", "property": "band gap", "method": {"name": "HSE06, without phonons or spin–orbit coupling, but for the values that name the coupling", "program": "dft", "known_error": "In our tests on crystals other than halides to which it gave 4 to 6 eV, HSE06 missed 14 measured band gaps by 0.4 eV on average, nearly always too narrow, and 28 edges of absorption by as much, either way."}, "notes": ["HSE06's band edges were sought on its k-mesh, at points where the ground state's bands lie at or near their edges, and where its own levels pointed to a narrower gap. So a place that symmetry doesn't fix is usually taken from those bands, and is only rough.", "Coordinates of k are in the reciprocal axes of the conventional cell."], "values": {"band_gap_eV": 4.75, "gap_type": "indirect", "valence_top_at": "near k = (0.5, 0.5, 0.26)", "conduction_bottom_at": "Γ", "least_direct_gap_eV": 5.0, "least_direct_gap_at": "Γ", "band_gap_with_spin_orbit_eV": 4.72}, "structure": {"cell": {"a": 13.687, "b": 5.151, "c": 7.535}, "sites": [["Ag", "4a", 0.12, 0.1153, 0], ["Al", "4a", 0.126, 0.7883, 0.4899], ["Se", "4a", 0.0332, 0.3024, 0.6807], ["Se", "4a", 0.2166, 0.2702, 0.3017], ["O", "4a", 0.0176, 0.58, 0.5612], ["O", "4a", 0.0405, 0.0804, 0.5113], ["O", "4a", 0.0838, 0.7555, 0.2461], ["O", "4a", 0.1666, 0.8236, 0.7337], ["O", "4a", 0.211, 0.4936, 0.4714], ["O", "4a", 0.2326, 0.9925, 0.4172]], "relaxed_in": "r²SCAN", "starting_structure": "a guess, made by putting other elements into another crystal's structure, and relaxing or resizing it with learned potentials"}, "ground_state": {"method": "r²SCAN", "program": "dft", "energy_above_hull_meV_per_atom": 0, "band_gap_eV": 3.65, "magnetic_order": "none"}, "notes_on_the_results": {"notes": ["The gap with spin–orbit coupling is HSE06's, less the 0.03 eV that the coupling takes from the gap in r²SCAN on this structure."]}, "run_times": {"this_property": ["HSE06 single point with band energies (40 atoms, 18 k-points, bands at 8 k-points): 75 s on 16 vCPUs (AMD EPYC).", "r²SCAN+SOC single point with band energies (40 atoms, 24 k-points, with a search for the band edges over many further k-points): 3.8 min on 16 vCPUs (AMD EPYC).", "Together these used 81 vCPU-minutes.", "Of these, the runs added for a study of the band edges with spin–orbit coupling (methods run: r²SCAN+SOC) used 61 vCPU-minutes.", "A calculation may also rest on runs that weren't added for it."]}}